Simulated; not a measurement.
{"title": "Diffusion of O through Zr, as an interstitial", "series": ["Light impurities in Zr, between the sites", "O in elemental metals, between the sites"], "method": "Plane-wave PAW DFT in VASP 6.6.1, in a neutral periodic cell of the ideal crystal, of fixed size, with no spin–orbit coupling. The supercells have no spin, though PBEsol tested the guest's main structures for a moment. The learned potentials PET-MAD-S 1.6 and PET-OMat-S 1.0 proposed structures and shaped the optimiser's steps, and give none of the values. r²SCAN relaxed them with quicker settings: a coarse 2×2×2 k-mesh, a smearing of 0.2 eV, a cutoff of 400 eV, and softer PAW datasets, some with fewer semicore shells. Those also gave the guest's force constants, by central differences with the host held still. Its final energies are single points at 500 eV, with the recommended or harder datasets, on a 5×5×4 mesh in the coarse mesh's density (Harris's energy), extrapolated from a smearing of 0.1 eV to none. For those each structure was given any symmetry that it had within 0.1 Å, and stretched to those datasets' lattice, which was relaxed at 800 eV. r²SCAN+rVV10, PBEsol and RPBE gave single points at those structures on the coarse mesh, stretched to each one's own lattice (for r²SCAN+rVV10 only to first order, by the pressure), and take r²SCAN's correction for the mesh and its force constants. Each relaxed its own gases and elements.", "search": "Between them the potentials found 5 forms and tried 37 paths. r²SCAN's runs on those that could matter numbered 6 for single points, 1 for relaxations and 1 for searches for saddles. Each new saddle that converged was followed down to its ends. Twenty random cases were searched again, harder and from another seed but with the same potentials. They gave no path that was over 0.02 eV (1%) lower. The guest may push out a host atom that stays near, but the crystal has no other defect. In a real film, grain boundaries are often much faster than the lattice.", "definitions": "A migration barrier is the highest saddle of the lowest path found on which the guest can travel without end in those directions, over its lowest form. Directions are on the conventional cell's three axes. The diffusivity is a lone interstitial's, from harmonic transition-state theory for each hop found, summed over the crystal's network of them. It counts only the guest's own vibrations, and leaves out the host's, tunnelling, recrossing, expansion, melting and changes of phase. The theory fails where a barrier is under a few kT, and an error of 0.1 eV is 0.75 decades at 400 °C. The activation energy and D₀ are those of the tangent to ln D against 1/kT. The permeability is the interstitials' steady flux times a film's thickness, with 1 bar of each named gas on one side and no guest on the other. It assumes a dilute solution, surfaces in equilibrium with the gases, and that no compound of the guest forms, so under a reactive gas it's only a coefficient, to be scaled down to the guest's real activity. A relaxation volume is the defect's swelling of the crystal at a fixed shape: the rise in the cell's pressure times its volume, over the bulk modulus for an even scaling of the perfect crystal. A free crystal's can differ much where the crystal is anisotropic or its atoms shift under pressure, and a small one even in sign. The strain energy is roughly what the even swelling would release, and hasn't been taken off.", "known_errors": "The main method was set against measurements of B, C, N or O in metals, few of which are the metals of chips: 17 activation energies were off by 11% on average (0.16 eV, at worst 0.59, and 8 too high), and their changes between hosts by 43%, with the right sign in 26 of the 27 large ones; 14 diffusivities were off by 1.3 decades on average (at worst 2.8, and 2 too high). That missed our marks for the diffusivities. Any other quantity here is unchecked. In tests, a still finer mesh moved barriers by up to 0.04 eV (3%) in eight cases, harder datasets at 600 eV by up to 0.01 eV (1%) in six, and a self-consistent density by as much in five. The fine mesh's own correction can be 0.2 eV (about 10%), so the path that the coarse one chose may not be quite the lowest. The cell's size wasn't tested. Relaxation volumes come from the coarse mesh, and were up to 12% off for five interstitials, and probably about 20% for copper's vacancy, though one doubtful test gave 50%. A hop that seemed to lie well under the highest had only one single point, which can miss its top.", "host": {"name": "Zr", "structure": "hexagonal close-packed", "space_group": "P6_3/mmc (194)", "r²SCAN lattice constants, Å": [3.245, 3.245, 5.156], "r²SCAN bulk modulus, under a uniform stretch with no relaxation, GPa": 96, "supercell": "96 sites, about 13 Å or more from their images"}, "values": {"migration barrier in all three dimensions, eV": {"static": {"r²SCAN": 2.03, "r²SCAN+rVV10": 2.09, "PBEsol": 1.99, "RPBE": 1.73}, "with zero-point energies": {"r²SCAN": 2.02, "r²SCAN+rVV10": 2.08, "PBEsol": 1.98, "RPBE": 1.72}}, "agreement": "r²SCAN, r²SCAN+rVV10, PBEsol and RPBE put the lowest static barrier from 1.73 to 2.09 eV, a spread of 18% of r²SCAN's value.", "diffusivity in the fastest direction": {"direction, in r²SCAN at 400 °C": "All lie within 0.2 decades.", "log₁₀ D, with D in m²/s": {"100 °C": {"r²SCAN": -33.6, "r²SCAN+rVV10": -34.4, "PBEsol": -33.0, "RPBE": -29.5}, "400 °C": {"r²SCAN": -21.3, "r²SCAN+rVV10": -21.8, "PBEsol": -21.0, "RPBE": -19.1}, "800 °C": {"r²SCAN": -15.7, "r²SCAN+rVV10": -15.9, "PBEsol": -15.5, "RPBE": -14.2}}, "activation energy at 400 °C, eV": {"r²SCAN": 2.03, "r²SCAN+rVV10": 2.09, "PBEsol": 1.99, "RPBE": 1.73}, "log₁₀ D₀ at 400 °C, with D₀ in m²/s": {"r²SCAN": -6.1, "r²SCAN+rVV10": -6.1, "PBEsol": -6.1, "RPBE": -6.1}}, "diffusivity in the slowest direction": {"direction, in r²SCAN at 400 °C": "All lie within 0.2 decades.", "log₁₀ D, with D in m²/s": {"100 °C": {"r²SCAN": -33.6, "r²SCAN+rVV10": -34.4, "PBEsol": -33.1, "RPBE": -29.5}, "400 °C": {"r²SCAN": -21.3, "r²SCAN+rVV10": -21.8, "PBEsol": -21.1, "RPBE": -19.1}, "800 °C": {"r²SCAN": -15.7, "r²SCAN+rVV10": -16.0, "PBEsol": -15.5, "RPBE": -14.3}}, "activation energy at 400 °C, eV": {"r²SCAN": 2.03, "r²SCAN+rVV10": 2.09, "PBEsol": 1.99, "RPBE": 1.73}, "log₁₀ D₀ at 400 °C, with D₀ in m²/s": {"r²SCAN": -6.1, "r²SCAN+rVV10": -6.1, "PBEsol": -6.1, "RPBE": -6.1}}, "log₁₀ of the permeability in the fastest direction, in atoms m⁻¹ s⁻¹": {"under O₂": {"100 °C": {"r²SCAN": 71.8, "r²SCAN+rVV10": 72.8, "PBEsol": 68.7, "RPBE": 62.8}, "400 °C": {"r²SCAN": 47.8, "r²SCAN+rVV10": 48.4, "PBEsol": 46.1, "RPBE": 42.8}, "800 °C": {"r²SCAN": 36.7, "r²SCAN+rVV10": 37.1, "PBEsol": 35.7, "RPBE": 33.6}}, "under H₂O and H₂": {"100 °C": {"r²SCAN": 43.5, "r²SCAN+rVV10": 44.5, "PBEsol": 38.4, "RPBE": 36.0}, "400 °C": {"r²SCAN": 33.3, "r²SCAN+rVV10": 33.8, "PBEsol": 30.4, "RPBE": 29.1}, "800 °C": {"r²SCAN": 28.7, "r²SCAN+rVV10": 29.0, "PBEsol": 26.9, "RPBE": 26.1}}}}, "the lowest form, in r²SCAN": {"form": "The guest lies 2.27 Å from the nearest site, which is one of Zr.", "guest's nearest atoms' distances, Å": {"Zr": [2.27, 2.27, 2.27, 2.27, 2.27, 2.27]}, "guest's Bader charge, e": -1.49, "guest's Bader volume, Å³": 10.2, "quanta of the guest's vibrations, meV": [50, 50, 50], "relaxation volume, Å³": 2.4, "strain energy of the fixed cell, eV": 0.0, "atoms around the guest (x y z from it, Å)": "Zr 0.00 1.86 -1.30; Zr -1.61 -0.93 -1.30; Zr 1.61 -0.93 -1.30; Zr -1.61 0.93 1.30; Zr 1.61 0.93 1.30; Zr 0.00 -1.86 1.30; Zr -3.25 1.88 -1.30; Zr 3.25 1.88 -1.30"}, "the highest saddle for travel in all three dimensions, in r²SCAN": {"on a hop in which": "the guest moves 2.26 Å", "form": "The guest lies 1.86 Å from the nearest site, which is one of Zr.", "guest's nearest atoms' distances, Å": {"Zr": [2.04, 2.04, 2.05]}, "guest's Bader charge, e": -1.42, "guest's Bader volume, Å³": 11.7, "quanta of the guest's vibrations across the path, meV": [61, 67], "relaxation volume, Å³": 9.7, "strain energy of the fixed cell, eV": 0.01, "atoms around the guest (x y z from it, Å)": "Zr 1.06 -1.45 0.96; Zr -0.72 1.65 0.96; Zr -0.79 -0.46 -1.84; Zr -2.25 -1.30 0.91; Zr 2.64 1.53 0.91; Zr 2.65 -0.39 -1.73; Zr 0.99 2.49 -1.73; Zr -0.66 -0.38 3.54"}, "path": {"about": "These hops can be repeated without end, with any steps between forms that differ by under 0.35 Å, which are taken to have no barrier and aren't listed. Energies here are r²SCAN's with the quicker settings, which can be 0.1 eV or more off, over form A, which is the lowest. A form with no energy wasn't fully relaxed in DFT, and its shape may be a learned potential's.", "forms": {"A": {"energy, eV": 0.0, "form": "The guest lies 2.27 Å from the nearest site, which is one of Zr.", "guest's nearest atoms' distances, Å": {"Zr": [2.27, 2.27, 2.27, 2.27, 2.27, 2.27]}}, "B": {"energy, eV": null, "form": "The guest lies 1.87 Å from the nearest site, which is one of Zr.", "guest's nearest atoms' distances, Å": {"Zr": [2.06, 2.06, 2.06, 2.43, 2.49]}}}, "hops": [{"from": "A", "to": "B", "in which": "the guest moves 2.26 Å", "top, eV": 2.0}, {"from": "B", "to": "A", "in which": "the guest moves 2.26 Å", "top, eV": 2.0}]}, "run_times": ["a perfect crystal, relaxed in r²SCAN in VASP, 3 runs (2 atoms): 58 to 210 s each on 32 vCPUs (AMD EPYC, Intel Xeon).", "a perfect crystal, relaxed in PBEsol in VASP, 2 runs (2 atoms): 96 to 105 s each on 32 vCPUs (AMD EPYC).", "a perfect crystal, relaxed in RPBE in VASP, 2 runs (2 atoms): 82 to 94 s each on 32 vCPUs (AMD EPYC).", "a perfect crystal, relaxed in r²SCAN+rVV10 in VASP, 2 runs (2 atoms): 216 to 293 s each on 32 vCPUs (AMD EPYC).", "a reference gas, relaxed in r²SCAN in VASP, with its vibrations, 3 runs (2 to 3 atoms): 197 to 478 s each on 16 vCPUs (AMD EPYC).", "a reference gas, relaxed in PBEsol in VASP, with its vibrations, 3 runs (2 to 3 atoms): 195 to 297 s each on 16 vCPUs (AMD EPYC, Intel Xeon).", "a reference gas, relaxed in RPBE in VASP, with its vibrations, 3 runs (2 to 3 atoms): 90 to 297 s each on 16 vCPUs (AMD EPYC, Intel Xeon).", "a reference gas, relaxed in r²SCAN+rVV10 in VASP, with its vibrations, 3 runs (2 to 3 atoms): 550 to 1,077 s each on 16 vCPUs (AMD EPYC).", "single points in r²SCAN and r²SCAN+rVV10 in VASP, with Bader charges by critic2, and r²SCAN's levels on the fine mesh, 3 runs (96 to 97 atoms): 4,194 to 6,687 s each on 32 vCPUs (AMD EPYC).", "a PBEsol single point in VASP, on the coarse mesh, 3 runs (96 to 97 atoms): 972 to 1,740 s each on 16 vCPUs (AMD EPYC).", "a RPBE single point in VASP, on the coarse mesh, 3 runs (96 to 97 atoms): 1,160 to 1,906 s each on 16 vCPUs (AMD EPYC).", "a search for forms and paths with the learned potential PET-MAD-S 1.6, which only proposes structures (97 atoms): 212 s on 8 vCPUs (Intel Xeon).", "a search for forms and paths with the learned potential PET-OMat-S 1.0, which only proposes structures (97 atoms): 209 s on 8 vCPUs (Intel Xeon).", "the choice of the next runs, with any further paths from the learned potential PET-MAD-S 1.6, 3 runs: 2 s each on 4 vCPUs (AMD EPYC).", "a r²SCAN single point in VASP, to screen a proposed structure, 6 runs (97 atoms): 1,749 to 2,306 s each on 16 vCPUs (AMD EPYC).", "a r²SCAN relaxation in VASP, with the guest's force constants (97 atoms): 7,041 s on 32 vCPUs (AMD EPYC).", "a r²SCAN search for a saddle in VASP, with the guest's force constants and a descent to its ends (97 atoms): 15,665 s on 32 vCPUs (AMD EPYC).", "PBEsol single points in VASP, with and without spin, 2 runs (97 atoms): 2,345 to 4,520 s each on 16 vCPUs (AMD EPYC, Intel Xeon)."]}